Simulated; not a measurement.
{"material": "Pm-3m ZrIr₃(111) on P3₁21 Se(10-10)", "family": "metals on semiconductors and insulators", "design": {"substrate": "Se", "film": "ZrIr3", "fit": 1}, "method": "One abrupt interface between two stoichiometric slabs in vacuum, at 0 K, with the film strained to the substrate. Indices are on the axes of each space group's standard setting. Each crystal was relaxed beforehand in r²SCAN+rVV10 in VASP. The learned potential PET-MAD ranked its faces and endings, and with D3 chose the arrangement, and but for magnetic metals and some other magnets set the film's thinning and inner displacements and each slab's far face, which DFT holds as they are. r²SCAN+rVV10 in our DFT code (PAW, 480 eV, dipole correction) relaxed up to 6 Å on each side of the interface, and the same atoms of each slab alone, for up to three pairs of endings. The values are those of the pair with the highest work of separation less the cost of its two cuts, which is the potential's less what the bare slabs gain in DFT. Band edges are those of the unstrained bulk crystals in HSE06, plus any spin–orbit shift from r²SCAN in VASP, lined up by the atoms' potentials in each slab's middle, and followed to the interface along any field there.", "check_against_measurements": {"summary": "The barriers were compared with published measurements on 249 pairs, whatever face was measured and with a pair's two barriers related by its measured gap, and were 0.45 eV off for electrons and 0.53 for holes (root mean square), with the largest misses on wide gaps. Their differences between two substrates under one metal beat predicting none, though for electrons only narrowly without the gaps of over 5 eV, but those between two metals on one substrate didn't: they were 0.44 eV off against 0.38, though 70% of those measured at 0.2 eV or more had the right sign. The works were compared with those of 62 pairs, mostly from liquid drops on ceramics or glass and then raised by 28% (the median by which the solid metals' calculated surface energies exceed their liquids' measured surface tensions), and were 0.76 J/m² too high on average, most of all on nitrides, SiC and diamond, and their differences were worse than predicting none (1.04 against 0.54 J/m²). The dipole is unchecked. Where two metals' barriers were calculated to differ by 0.65 eV or more, the measured difference was typically a third of that, so a ranking of metals is the calculation's, and may not hold in real contacts. The 25 electron barriers that were calculated at 0.6 eV or less, with 1.5 eV or more for holes, were 0.5 eV too low on average. About a fifth of the library was added after this comparison: most of its magnets, ordered alloys and semimetals, every crystal of over 24 atoms, and those with Pr, Nd or a noble gas. Eleven electron barriers with those metals, seven of them Cr's, were then 0.77 eV off, or 0.43 without Cr on BN, which was 2.2 eV too low. Three more were stopped unfinished.", "properties": {"electron barrier": {"bar": "missed, with an error in a change of substrate of 0.63 eV, against a bar of 0.40 and 1.31 for predicting no change", "least_change_taken_as_resolved": "0.65 eV"}, "hole barrier": {"bar": "missed, with an error in a change of substrate of 0.80 eV, against a bar of 0.40 and 1.71 for predicting no change", "least_change_taken_as_resolved": "0.8 eV"}}, "failed": {"a barrier's change between two metals on one substrate": "an error of 0.44 eV, against a bar of 0.40 and 0.38 for predicting no change", "work of separation": "an error in a change of 1.04 J/m², against a bar of 0.45 and 0.54 for predicting no change"}}, "known_limit": "Against measurements of liquid metals on crystals with a gap, this method's works of separation did worse than predicting no change. They are those of ideal, clean faces, and can be many times the measured ones, above all on diamond, SiC and nitrides.", "warnings": ["Nothing tests how far the two crystals would react in time, or whether this interface could be grown. Other faces, endings or oxygen contents can give very different values."], "caution": "Some of these results are doubtful; see the notes after them.", "substrate": {"formula": "Se", "space_group": "P3_121", "lattice_lengths_A": [4.312, 4.312, 5.031], "face": "(10-10)", "cells_in_the_ending": 1, "outer_planes_before_relaxing": "Se, Se at 0.9 Å, Se at 1.7 Å", "hse06_gap_eV": 1.57, "r2scan_rvv10_gap_without_spin_orbit_coupling_eV": 1.09, "spin_orbit_coupling_included": true, "bare_ionisation_energy_eV": 5.42, "bare_electron_affinity_eV": 3.84}, "film": {"formula": "ZrIr3", "space_group": "Pm-3m", "lattice_lengths_A": [3.943, 3.943, 3.943], "face": "(111)", "cells_in_the_ending": 1, "outer_planes_before_relaxing": "ZrIr₃, ZrIr₃ at 2.3 Å", "on_the_relaxed_bare_face": "each element's outermost atom lies at a depth of 0.0 Å for Zr and 0.0 Å for Ir", "note": "The lattice lengths are the unstrained crystal's, and the bare levels the strained film's.", "bare_work_function_eV": 4.68}, "fit": "3 cells of ZrIr₃(111) on 4 of Se(10-10), with [2-1-1] along [2-42-3], in 86.8 Å² and 144 atoms; the film is strained by +4.2% and +3.1% in the plane and −1.6% along its normal", "values": {"electron_barrier_eV": 1.31, "hole_barrier_eV": 0.27, "work_of_separation_J_per_m2": 2.94, "shortest_distance_across_A": 2.36, "interface_dipole_eV": -0.47}, "standard_errors": {}, "definitions": {"electron_barrier_eV": "The substrate's conduction edge less the Fermi level.", "hole_barrier_eV": "The Fermi level less the substrate's valence edge.", "work_of_separation_J_per_m2": "The energy to part the interface into two relaxed slabs, with the film still strained.", "shortest_distance_across_A": "The shortest distance between an atom of the substrate and one of the film.", "interface_dipole_eV": "How far joining raises the film's levels against the substrate's, from where a common vacuum level puts them."}, "search": ["the learned potential PET-MAD, with D3's dispersion, relaxed 32 placings, and has a work of separation of 3.08 J/m² for this one", "Se ends, before relaxing and in one cell of its face, in Se, Se at 0.9 Å, Se at 1.7 Å", "ZrIr₃ ends, before relaxing and in one cell of its face, in ZrIr₃, ZrIr₃ at 2.3 Å"], "other_endings": [], "bonding": "shortest distance across 2.36 Å (Ir–Se, the film's atom first); contacts within 1.17 times their covalent radii and 0.7 Å of both atoms' shortest: Ir–Se 19.6 per nm² at 2.36–2.52 Å, Zr–Se 4.6 per nm² at 2.78–3.13 Å", "structure": {"cell_A": [[8.624, 5.031, 0.0], [-8.624, 5.031, 0.0], [0.0, 0.0, 48.0]], "symbols": "Se Se Se Se Se Se Se Se Se Se Se Se Se Se Se Se Se Se Se Se Se Se Se Se Se Se Se Se Se Se Se Se Se Se Se Se Se Se Se Se Se Se Se Se Se Se Se Se Se Se Se Se Se Se Se Se Se Se Se Se Se Se Se Se Se Se Se Se Se Se Se Se Zr Ir Ir Ir Zr Ir Ir Ir Zr Ir Ir Ir Zr Ir Ir Ir Zr Ir Ir Ir Zr Ir Ir Ir Zr Ir Ir Ir Zr Ir Ir Ir Zr Ir Ir Ir Zr Ir Ir Ir Zr Ir Ir Ir Zr Ir Ir Ir Zr Ir Ir Ir Zr Ir Ir Ir Zr Ir Ir Ir Zr Ir Ir Ir Zr Ir Ir Ir Zr Ir Ir Ir", "substrate_atoms": 72, "positions_from_the_learned_potential_A": [[-1.71, 4.93, 7.12], [-3.13, 6.63, 7.9], [-1.69, 8.29, 8.81], [-3.86, 5.02, 11.0], [-0.98, 6.71, 11.84], [4.8, 3.35, 12.69], [-1.66, 5.03, 14.73], [-3.14, 6.71, 15.58], [-1.66, 8.39, 16.43], [-3.82, 5.03, 18.46], [-0.98, 6.71, 19.31], [4.8, 3.35, 20.16], [-1.66, 5.03, 22.2], [-3.12, 6.74, 22.96], [-1.64, 8.32, 23.92], [-4.59, 5.4, 25.77], [-2.86, 6.51, 26.85], [5.55, 4.41, 27.95], [-6.02, 4.93, 7.12], [1.18, 1.6, 7.9], [2.62, 3.26, 8.81], [-8.17, 5.02, 11.0], [-5.29, 6.71, 11.84], [0.49, 3.35, 12.69], [-5.98, 5.03, 14.73], [1.17, 1.68, 15.58], [2.65, 3.35, 16.43], [-8.13, 5.03, 18.46], [-5.29, 6.71, 19.31], [0.49, 3.35, 20.16], [-5.98, 5.03, 22.2], [1.2, 1.68, 23.09], [2.63, 3.38, 23.93], [-0.11, 0.88, 26.95], [2.68, 2.64, 27.88], [-0.07, 4.46, 27.98], [2.6, 4.93, 7.12], [1.18, 6.63, 7.9], [2.62, 8.29, 8.81], [0.46, 5.02, 11.0], [3.33, 6.71, 11.84], [0.49, 8.39, 12.69], [2.65, 5.03, 14.73], [1.17, 6.71, 15.58], [2.65, 8.39, 16.43], [0.49, 5.03, 18.46], [3.33, 6.71, 19.31], [0.49, 8.39, 20.16], [2.65, 5.03, 22.2], [1.17, 6.69, 23.05], [2.61, 8.38, 23.87], [-0.89, 6.16, 25.68], [2.27, 6.26, 27.01], [-0.11, 8.68, 27.74], [6.91, 4.93, 7.12], [5.5, 6.63, 7.9], [-1.69, 3.26, 8.81], [4.77, 5.02, 11.0], [-0.98, 1.68, 11.84], [-3.82, 3.35, 12.69], [6.96, 5.03, 14.73], [5.49, 6.71, 15.58], [-1.66, 3.35, 16.43], [4.8, 5.03, 18.46], [-0.98, 1.68, 19.31], [-3.82, 3.35, 20.16], [6.96, 5.03, 22.2], [5.55, 6.71, 23.03], [-1.72, 3.41, 23.95], [4.16, 5.61, 25.9], [-2.91, 2.68, 27.86], [-5.8, 4.33, 27.97], [2.77, 2.72, 40.87], [7.08, 5.24, 40.88], [-2.99, 7.75, 40.88], [4.2, 5.24, 40.88], [5.63, 4.39, 38.73], [1.34, 1.88, 38.72], [2.76, 4.37, 38.72], [-4.44, 6.91, 38.72], [-2.99, 6.06, 36.46], [4.2, 3.54, 36.46], [-5.86, 6.06, 36.46], [-1.55, 8.58, 36.46], [2.76, 2.7, 34.23], [7.08, 5.22, 34.22], [-2.99, 7.73, 34.22], [4.19, 5.22, 34.22], [5.63, 4.38, 32.05], [1.3, 1.84, 31.96], [2.76, 4.39, 31.96], [-4.41, 6.87, 31.95], [-2.96, 6.05, 29.76], [4.15, 3.51, 29.68], [-5.84, 6.07, 29.7], [-1.51, 8.5, 29.74], [-2.98, 2.72, 40.87], [1.33, 5.24, 40.88], [-0.11, 2.72, 40.88], [-1.55, 5.24, 40.88], [-0.12, 4.39, 38.73], [4.21, 6.91, 38.72], [-2.99, 4.37, 38.72], [-1.56, 1.88, 38.72], [-0.11, 1.03, 36.46], [-1.55, 3.54, 36.46], [5.64, 6.06, 36.46], [1.32, 3.55, 36.46], [-2.99, 2.7, 34.23], [1.33, 5.22, 34.23], [-0.11, 2.7, 34.22], [-1.56, 5.22, 34.23], [-0.12, 4.4, 32.07], [4.19, 6.88, 31.96], [-2.98, 4.4, 31.96], [-1.53, 1.84, 31.96], [-0.11, 1.02, 29.71], [-1.56, 3.52, 29.71], [5.63, 6.1, 29.69], [1.35, 3.5, 29.74], [-0.11, 7.75, 40.87], [-4.42, 5.24, 40.88], [2.76, 7.75, 40.88], [-7.3, 5.24, 40.88], [-5.87, 4.39, 38.73], [-1.54, 6.91, 38.72], [-0.11, 9.4, 38.72], [1.31, 6.91, 38.72], [2.76, 6.06, 36.46], [1.32, 8.58, 36.46], [-0.11, 6.06, 36.46], [-4.43, 3.55, 36.46], [-0.11, 7.73, 34.23], [-4.42, 5.22, 34.22], [2.77, 7.73, 34.23], [-7.3, 5.22, 34.22], [-5.86, 4.37, 32.06], [-1.59, 6.89, 31.96], [-0.12, 9.44, 31.97], [1.37, 6.89, 31.96], [2.75, 6.05, 29.72], [1.28, 8.5, 29.77], [-0.1, 6.04, 29.81], [-4.36, 3.5, 29.69]], "relaxed_positions_A": [[-1.71, 4.93, 7.12], [-3.13, 6.63, 7.9], [-1.69, 8.29, 8.81], [-3.86, 5.02, 11.0], [-0.98, 6.71, 11.84], [4.8, 3.35, 12.69], [-1.66, 5.03, 14.73], [-3.14, 6.71, 15.58], [-1.66, 8.39, 16.43], [-3.82, 5.03, 18.46], [-0.98, 6.71, 19.31], [4.8, 3.35, 20.16], [-1.66, 5.03, 22.2], [-3.15, 6.72, 22.95], [-1.73, 8.39, 23.91], [-4.61, 5.44, 25.74], [-2.84, 6.48, 26.76], [5.58, 4.41, 28.03], [-6.02, 4.93, 7.12], [1.18, 1.6, 7.9], [2.62, 3.26, 8.81], [-8.17, 5.02, 11.0], [-5.29, 6.71, 11.84], [0.49, 3.35, 12.69], [-5.98, 5.03, 14.73], [1.17, 1.68, 15.58], [2.65, 3.35, 16.43], [-8.13, 5.03, 18.46], [-5.29, 6.71, 19.31], [0.49, 3.35, 20.16], [-5.98, 5.03, 22.2], [1.2, 1.67, 23.08], [2.62, 3.38, 23.94], [-0.12, 0.82, 26.9], [2.7, 2.67, 27.92], [-0.07, 4.53, 28.07], [2.6, 4.93, 7.12], [1.18, 6.63, 7.9], [2.62, 8.29, 8.81], [0.46, 5.02, 11.0], [3.33, 6.71, 11.84], [0.49, 8.39, 12.69], [2.65, 5.03, 14.73], [1.17, 6.71, 15.58], [2.65, 8.39, 16.43], [0.49, 5.03, 18.46], [3.33, 6.71, 19.31], [0.49, 8.39, 20.16], [2.65, 5.03, 22.2], [1.17, 6.69, 23.02], [2.62, 8.38, 23.89], [-0.87, 5.99, 25.66], [2.27, 6.34, 26.99], [-0.12, 8.64, 27.72], [6.91, 4.93, 7.12], [5.5, 6.63, 7.9], [-1.69, 3.26, 8.81], [4.77, 5.02, 11.0], [-0.98, 1.68, 11.84], [-3.82, 3.35, 12.69], [6.96, 5.03, 14.73], [5.49, 6.71, 15.58], [-1.66, 3.35, 16.43], [4.8, 5.03, 18.46], [-0.98, 1.68, 19.31], [-3.82, 3.35, 20.16], [6.96, 5.03, 22.2], [5.5, 6.71, 23.0], [-1.78, 3.41, 23.95], [4.14, 5.6, 25.89], [-2.92, 2.69, 27.9], [-5.82, 4.35, 28.08], [2.77, 2.72, 40.86], [7.08, 5.24, 40.87], [-2.98, 7.75, 40.88], [4.21, 5.24, 40.87], [5.64, 4.39, 38.72], [1.34, 1.88, 38.71], [2.77, 4.37, 38.71], [-4.43, 6.91, 38.71], [-2.98, 6.06, 36.45], [4.21, 3.55, 36.45], [-5.86, 6.06, 36.45], [-1.54, 8.58, 36.46], [2.77, 2.7, 34.23], [7.08, 5.22, 34.21], [-2.99, 7.73, 34.22], [4.21, 5.22, 34.22], [5.65, 4.37, 32.04], [1.3, 1.84, 31.96], [2.78, 4.4, 31.96], [-4.41, 6.88, 31.96], [-2.94, 6.06, 29.75], [4.15, 3.5, 29.7], [-5.85, 6.11, 29.72], [-1.49, 8.49, 29.76], [-2.98, 2.72, 40.86], [1.33, 5.24, 40.87], [-0.1, 2.72, 40.88], [-1.54, 5.24, 40.87], [-0.11, 4.39, 38.72], [4.22, 6.92, 38.71], [-2.98, 4.37, 38.71], [-1.55, 1.88, 38.71], [-0.11, 1.03, 36.45], [-1.54, 3.55, 36.45], [5.64, 6.06, 36.45], [1.33, 3.55, 36.46], [-2.98, 2.7, 34.23], [1.34, 5.22, 34.23], [-0.11, 2.69, 34.22], [-1.55, 5.22, 34.23], [-0.11, 4.4, 32.06], [4.2, 6.88, 31.96], [-2.99, 4.41, 31.95], [-1.51, 1.84, 31.96], [-0.11, 1.02, 29.68], [-1.56, 3.51, 29.74], [5.65, 6.12, 29.71], [1.37, 3.5, 29.77], [-0.1, 7.75, 40.86], [-4.41, 5.24, 40.87], [2.77, 7.75, 40.88], [-7.29, 5.24, 40.87], [-5.86, 4.39, 38.72], [-1.53, 6.92, 38.71], [-0.11, 9.41, 38.71], [1.32, 6.91, 38.71], [2.77, 6.06, 36.45], [1.33, 8.58, 36.45], [-0.11, 6.06, 36.45], [-4.42, 3.55, 36.46], [-0.11, 7.73, 34.24], [-4.42, 5.22, 34.22], [2.77, 7.73, 34.22], [-7.29, 5.21, 34.22], [-5.86, 4.37, 32.05], [-1.6, 6.88, 31.99], [-0.11, 9.46, 31.97], [1.39, 6.88, 31.99], [2.73, 6.07, 29.71], [1.25, 8.49, 29.78], [-0.1, 6.08, 29.85], [-4.34, 3.5, 29.71]], "largest_force_eV_per_A": 0.064}, "notes_on_the_results": {"warnings": ["The joined cell has rearranged, moving an atom of Se in Se by 2.5 Å, and another search could end elsewhere.", "The crystals have begun to react or mix, and the values include that. These atoms have lost at least half of their shortest bonds to their own crystal, and are bonded to the other: 2 Se of Se (from Se to Zr) and 3 Se of Se (from Se to Ir)."]}, "run_times": ["structure search with the learned potential PET-MAD and D3 (144 atoms): 296 s on 16 vCPUs (AMD EPYC).", "r²SCAN+rVV10 potentials and edges of a bulk crystal in our DFT code (3 atoms): 14 s on 16 vCPUs (Intel Xeon).", "HSE06 band edges of a bulk crystal in our DFT code (3 atoms): 12 s on 16 vCPUs (AMD EPYC).", "r²SCAN+rVV10 relaxation of a slab in our DFT code, 3 runs (72 to 144 atoms): 86 to 418 s each on 16 vCPUs (Intel Xeon).", "r²SCAN+rVV10 single point of a slab in our DFT code (144 atoms): 318 s on 60 vCPUs (Intel Xeon).", "r²SCAN+rVV10 single point of a slab in our DFT code, 2 runs (72 atoms): 43 to 154 s each on 16 vCPUs (AMD EPYC, Intel Xeon)."]}